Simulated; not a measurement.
{"formula": "Sc4RhGe8", "space_group": "Pmm2", "property": "orbital make-up of the electronic states", "method": {"name": "r²SCAN, with Löwdin's projections of the states", "program": "our DFT code", "known_error": "In our tests on 61 crystals, our DFT code and VASP agreed within 0.05 eV on a centre and 1 point on a share nine times in ten, but another choice of orbitals often changes a share by 10 to 60% of itself, and typically moves a centre by 0.1 eV, or by 0.3 for an early metal's d and 0.7 for a metal's p."}, "notes": ["Our DFT code projects the states on free atoms' orbitals, made orthogonal by Löwdin's method, and our own script averages over energy, so counts and shares are approximate.", "A shell's centre is the mean energy of the middle 80% of its filled states, over all its element's atoms, and its marks are the means around their 10% and 90% points. Its count includes its share of the bonds, so a formally empty shell has one too.", "Energies are from the Fermi level, and states are counted down to −12 eV, or −17 for Sc 3d, Ge 4s and Ge 4p. A shell may have gaps between its marks, so its centre is a mean and needn't be a level. Weight in a distant band can pull a mark far out, and the centre too.", "Densities of states are of both spins, and are converged to about 5%, except beside narrow peaks and in dips. Those at the Fermi level are averaged over about 0.1 eV, so beside a steep edge they take in its tail.", "The rest of the states lies in shells that aren't named, such as most elements' outer s, or in no orbital, as between the atoms. Most metals' empty p shells aren't projected on, so their neighbours' counts and shares take in part of that weight.", "The d shell of Sc is wide enough to take in part of the neighbours' states, so its weight in the filled states and at the Fermi level can be too high."], "values": {"filled_shells": {"Sc 3d": {"electrons_per_atom": 1.9, "centre_eV": -2.01, "lower_mark_eV": -6.8, "upper_mark_eV": -0.3}, "Rh 4d": {"electrons_per_atom": 8.4, "centre_eV": -3.16, "lower_mark_eV": -5.5, "upper_mark_eV": -1.0}, "Ge 4s": {"electrons_per_atom": 1.4, "centre_eV": -8.59, "lower_mark_eV": -11.4, "upper_mark_eV": -3.5}, "Ge 4p": {"electrons_per_atom": 2.8, "centre_eV": -3.28, "lower_mark_eV": -8.2, "upper_mark_eV": -0.8}}, "states_at_the_fermi_level_per_eV_per_atom": 0.37, "mean_states_per_eV_per_atom_in_ranges_from_the_fermi_level": {"−1.5 to 0 eV": 0.54, "−0.3 to 0 eV": 0.44, "0 to 0.3 eV": 0.32, "0 to 1.5 eV": 0.34}, "shares_at_the_fermi_level_percent": {"Sc 3d": 41, "Ge 4p": 41, "Rh 4d": 10, "Ge 4s": 5, "the rest": 4}, "states_at_the_fermi_level_per_eV_per_atom_of_its_element": {"Sc 3d": 0.49, "Rh 4d": 0.48, "Ge 4s": 0.028, "Ge 4p": 0.24}}, "structure": {"cell": {"a": 3.852, "b": 3.928, "c": 15.657}, "sites": [["Sc", "1a", 0, 0, 0], ["Sc", "1b", 0, 0.5, 0.482], ["Sc", "1c", 0.5, 0, 0.2011], ["Sc", "1d", 0.5, 0.5, 0.6911], ["Rh", "1a", 0, 0, 0.777], ["Ge", "1a", 0, 0, 0.3426], ["Ge", "1a", 0, 0, 0.6259], ["Ge", "1b", 0, 0.5, 0.1581], ["Ge", "1b", 0, 0.5, 0.8681], ["Ge", "1c", 0.5, 0, 0.522], ["Ge", "1c", 0.5, 0, 0.8707], ["Ge", "1d", 0.5, 0.5, 0.0512], ["Ge", "1d", 0.5, 0.5, 0.3389]], "relaxed_in": "r²SCAN", "starting_structure": "a guess, made by putting other elements into a known structure and scaling its cell"}, "ground_state": {"method": "r²SCAN", "program": "our DFT code", "energy_above_hull_meV_per_atom": 85, "magnetic_order": "none"}, "notes_on_the_results": {"notes": ["Within 1.5 eV of the Fermi level the density of states, per eV and atom and averaged over about 0.1 eV, is highest (0.62) at −0.65 eV. Within 1.5 eV of the Fermi level it is lowest (0.22) at +1.10 eV."]}, "run_times": {"this_property": ["Our DFT code, r²SCAN single point with density of states (13 atoms, 243 k-points, 1,445-point k-mesh for the density of states): 76 s on 16 vCPUs (AMD EPYC)."]}}